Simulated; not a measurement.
{"series": "The (111) films of NiAl (CsCl type) with both faces ending in Al, with N on the upper face", "what_changes": "the thickness", "about": "These values are gathered from the members' own records, and the series may have further members that aren't given here. A pair of members is compared in the methods that have both. The methods disagree on it if two put it in opposite orders, each by more than any stated margin, and it's otherwise too close to tell if one is within that margin. Signs are counted likewise. A percentage is null where the mean size is within the margin. Agreement between methods doesn't show that they're right.", "quantities": [{"quantity": "the ballistic conductance per area along [10-1], in 1/(fΩ m²)", "methods_and_checks": ["Plane-wave DFT in VASP, for perfect, free-standing cuts through the crystal, relaxed in r²SCAN, and scaled to each other method's lattice. The cover has one atom in each repeat of the bare film, or 7.1 per nm². It's perfectly ordered, so it changes the bands but scatters nothing. Its atoms lie 4.0 Å apart, in rows that are 3.5 Å apart and run at 60° to [10-1] and 30° to [1-21]. Sizes are nominal. The ballistic conductance counts the open channels at 300 K, and isn't a resistivity. It hasn't been checked against measurements."], "members": [{"member": "0.74 nm, of Al5Ni4N", "r²SCAN": 0.565, "PBEsol": 0.583, "RPBE": 0.569}, {"member": "1.07 nm, of Al7Ni6N", "r²SCAN": 0.489, "PBEsol": 0.505, "RPBE": 0.488}], "agreement": {"margin": 0.03, "all methods": {"on_each_member's_sign": {"agree": 2, "disagree": 0}, "on_each_pair's_order": {"agree": 1, "disagree": 0}}, "PBEsol against r²SCAN": {"on_each_member's_sign": {"agree": 2, "disagree": 0}, "on_each_pair's_order": {"agree": 1, "disagree": 0}, "mean_difference": 0.017, "mean_absolute_difference_as_percent_of_the_mean_size": 3.2, "mean_absolute_difference_in_changes_between_members_as_percent_of_their_mean_size": 2.6}, "RPBE against r²SCAN": {"on_each_member's_sign": {"agree": 2, "disagree": 0}, "on_each_pair's_order": {"agree": 1, "disagree": 0}, "mean_difference": 0.0015, "mean_absolute_difference_as_percent_of_the_mean_size": 0.5, "mean_absolute_difference_in_changes_between_members_as_percent_of_their_mean_size": 6.6}}}, {"quantity": "the ballistic conductance per area along [1-21], in 1/(fΩ m²)", "methods_and_checks": ["Plane-wave DFT in VASP, for perfect, free-standing cuts through the crystal, relaxed in r²SCAN, and scaled to each other method's lattice. The cover has one atom in each repeat of the bare film, or 7.1 per nm². It's perfectly ordered, so it changes the bands but scatters nothing. Its atoms lie 4.0 Å apart, in rows that are 3.5 Å apart and run at 60° to [10-1] and 30° to [1-21]. Sizes are nominal. The ballistic conductance counts the open channels at 300 K, and isn't a resistivity. It hasn't been checked against measurements."], "members": [{"member": "0.74 nm, of Al5Ni4N", "r²SCAN": 0.666, "PBEsol": 0.691, "RPBE": 0.675}, {"member": "1.07 nm, of Al7Ni6N", "r²SCAN": 0.607, "PBEsol": 0.629, "RPBE": 0.609}], "agreement": {"margin": 0.03, "all methods": {"on_each_member's_sign": {"agree": 2, "disagree": 0}, "on_each_pair's_order": {"agree": 1, "disagree": 0}}, "PBEsol against r²SCAN": {"on_each_member's_sign": {"agree": 2, "disagree": 0}, "on_each_pair's_order": {"agree": 1, "disagree": 0}, "mean_difference": 0.0235, "mean_absolute_difference_as_percent_of_the_mean_size": 3.7, "mean_absolute_difference_in_changes_between_members_as_percent_of_their_mean_size": 5.1}, "RPBE against r²SCAN": {"on_each_member's_sign": {"agree": 2, "disagree": 0}, "on_each_pair's_order": {"agree": 1, "disagree": 0}, "mean_difference": 0.0055, "mean_absolute_difference_as_percent_of_the_mean_size": 0.9, "mean_absolute_difference_in_changes_between_members_as_percent_of_their_mean_size": 11.9}}}, {"quantity": "the adsorption energy over half a molecule, in eV", "methods_and_checks": ["Plane-wave DFT in VASP, for perfect, free-standing cuts through the crystal, relaxed in r²SCAN, and scaled to each other method's lattice. The cover has one atom in each repeat of the bare film, or 7.1 per nm². It's perfectly ordered, so it changes the bands but scatters nothing. Its atoms lie 4.0 Å apart, in rows that are 3.5 Å apart and run at 60° to [10-1] and 30° to [1-21]. Sizes are nominal. The ballistic conductance counts the open channels at 300 K, and isn't a resistivity. It hasn't been checked against measurements."], "members": [{"member": "0.74 nm, of Al5Ni4N", "r²SCAN": -0.33, "PBEsol": -0.38, "RPBE": 0.14}, {"member": "1.07 nm, of Al7Ni6N", "r²SCAN": -0.22, "PBEsol": -0.3, "RPBE": 0.22}], "agreement": {"margin": 0.03, "all methods": {"on_each_member's_sign": {"agree": 0, "disagree": 2}, "on_each_pair's_order": {"agree": 1, "disagree": 0}}, "PBEsol against r²SCAN": {"on_each_member's_sign": {"agree": 2, "disagree": 0}, "on_each_pair's_order": {"agree": 1, "disagree": 0}, "mean_difference": -0.065, "mean_absolute_difference_as_percent_of_the_mean_size": 23.6, "mean_absolute_difference_in_changes_between_members_as_percent_of_their_mean_size": 27.3}, "RPBE against r²SCAN": {"on_each_member's_sign": {"agree": 0, "disagree": 2}, "on_each_pair's_order": {"agree": 1, "disagree": 0}, "mean_difference": 0.455, "mean_absolute_difference_as_percent_of_the_mean_size": 165.5, "mean_absolute_difference_in_changes_between_members_as_percent_of_their_mean_size": 27.3}}}]}